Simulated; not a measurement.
{"material": "amorphous Ge₂₁Sb₁₄Se₄₈.₁Te₁₆.₉", "family": "chalcogenide glasses", "design": {"Ge": 21, "As": 0, "Sb": 14, "Si": 0, "Ga": 0, "chalcogens": {"Se": 74, "Te": 26}}, "nominal_atomic_percent": {"Ge": 21, "Sb": 14, "Se": 48.1, "Te": 16.9}, "method": "One small cell of this glass, which a learned potential quenched from the melt. r²SCAN-D3 in the DFT code relaxed the atoms without spin, in a cell whose volume the potential had set, and HSE06 was run on the result. A gap lies between a cell's highest filled and lowest empty levels at Γ. The gap without tail states leaves about four orbitals per hundred atoms out of each band. The formation energy is from the elements' crystals, with no correction. The quench is many orders of magnitude faster than any real melt's, and the glass has no hydrogen or pores, so a deposited film may be denser or lighter. This composition may crystallise or unmix when it is really melted. In tests r²SCAN-D3 lowered the potential's resting cells by 20 to 75 meV/atom, so the potential's structures are approximate.", "check_against_measurements": "None of these values has been checked against measurements.", "atoms_in_the_cell": {"Ge": 17, "Sb": 12, "Se": 39, "Te": 14}, "shows_crystalline_order": false, "formation_energy_ev_per_atom": -0.134, "relaxation": {"converged": true, "steps": 11, "energy_change_ev": -2.477, "largest_force_left_ev_per_angstrom": 0.068}, "structure_from_the_learned_potential": {"cubic_cell_side_angstrom": 13.854, "positions_angstrom": {"Ge": [[6.461, 3.231, 9.906], [2.755, 4.234, 1.214], [4.848, 5.819, 7.064], [1.153, 12.72, 5.098], [8.134, 1.167, 7.052], [1.287, 9.114, 5.539], [10.652, 9.532, 9.763], [2.16, 6.871, 8.276], [4.443, 11.358, 12.038], [3.926, 11.687, 5.467], [12.291, 9.095, 13.017], [13.279, 2.535, 10.825], [6.188, 12.586, 5.838], [4.671, 6.732, 1.353], [9.02, 11.091, 7.458], [9.965, 4.368, 9.632], [13.003, 3.09, 0.734]], "Sb": [[8.702, 7.716, 10.278], [8.547, 13.381, 2.987], [2.545, 9.45, 0.181], [11.423, 13.616, 9.375], [9.155, 9.357, 2.347], [6.155, 13.677, 0.273], [12.599, 6.494, 9.404], [12.983, 8.741, 2.575], [3.32, 3.193, 11.516], [1.35, 1.365, 2.696], [1.192, 13.032, 11.081], [10.533, 11.865, 13.768]], "Se": [[3.135, 12.026, 0.084], [1.563, 1.649, 10.024], [8.701, 2.433, 10.189], [0.638, 4.047, 2.476], [11.981, 0.813, 11.8], [13.532, 10.876, 5.132], [3.425, 12.135, 10.053], [13.367, 0.754, 0.965], [10.906, 5.683, 11.405], [3.207, 2.186, 0.097], [4.275, 9.001, 12.134], [0.709, 8.69, 7.832], [10.799, 11.456, 2.548], [4.432, 7.259, 8.938], [13.2, 7.29, 0.362], [10.973, 9.619, 7.44], [4.158, 8.891, 2.143], [13.774, 0.834, 4.845], [2.484, 12.714, 7.047], [3.0, 6.069, 13.582], [3.687, 9.328, 5.659], [2.816, 12.344, 3.418], [6.631, 11.847, 2.067], [8.525, 0.821, 0.673], [8.944, 6.028, 8.257], [12.865, 8.966, 10.684], [4.324, 4.909, 2.867], [6.684, 13.237, 8.072], [0.749, 7.324, 4.059], [6.703, 12.093, 12.143], [2.589, 5.599, 6.327], [10.774, 7.633, 3.377], [13.596, 12.26, 9.054], [5.237, 1.541, 11.003], [1.135, 5.788, 10.129], [9.897, 9.253, 13.406], [13.067, 11.272, 13.516], [9.984, 11.737, 10.537], [13.803, 4.105, 12.581]], "Te": [[7.197, 6.872, 0.723], [12.136, 3.341, 8.512], [10.641, 3.904, 1.404], [5.611, 3.354, 7.469], [7.139, 4.342, 13.524], [10.738, 2.373, 3.677], [7.111, 9.596, 8.964], [9.773, 4.137, 5.618], [6.58, 1.036, 4.578], [10.31, 13.459, 6.363], [6.447, 6.994, 5.359], [7.739, 10.603, 5.156], [6.097, 5.473, 11.216], [7.46, 4.73, 4.192]]}}, "structure_relaxed_by_dft": {"cubic_cell_side_angstrom": 13.854, "positions_angstrom": {"Ge": [[6.389, 3.262, 9.944], [2.73, 4.263, 1.31], [4.916, 5.659, 6.889], [1.072, 12.838, 5.287], [7.962, 1.286, 6.889], [1.297, 9.256, 5.705], [10.721, 9.341, 9.815], [2.201, 6.61, 8.121], [4.397, 11.198, 11.9], [3.946, 11.897, 5.243], [12.239, 9.051, 13.088], [13.285, 2.734, 10.87], [6.301, 12.635, 5.418], [4.729, 6.729, 1.492], [8.966, 11.053, 7.597], [9.891, 4.28, 9.391], [13.115, 3.037, 0.868]], "Sb": [[8.611, 7.739, 10.474], [8.525, 13.76, 2.83], [2.666, 9.416, 0.361], [11.525, 13.616, 9.577], [9.028, 9.748, 2.657], [6.125, 13.531, 0.12], [12.555, 6.084, 9.122], [12.897, 9.16, 2.724], [3.309, 3.06, 11.711], [1.566, 1.36, 2.977], [1.239, 12.977, 11.122], [10.517, 11.925, 13.507]], "Se": [[3.244, 11.969, 13.85], [1.721, 1.562, 10.187], [8.621, 2.432, 10.168], [0.703, 4.016, 2.642], [12.151, 0.711, 11.923], [13.501, 10.995, 5.663], [3.313, 11.915, 9.938], [13.75, 0.721, 1.101], [11.175, 5.21, 11.179], [3.498, 2.228, 0.341], [4.033, 8.853, 12.074], [0.791, 8.478, 7.895], [10.647, 11.754, 2.42], [4.448, 7.083, 8.764], [13.118, 7.453, 0.687], [10.923, 9.441, 7.504], [4.4, 8.932, 2.259], [13.688, 0.931, 4.898], [2.81, 13.304, 6.796], [3.0, 6.13, 13.739], [3.639, 9.617, 5.855], [2.408, 12.26, 3.349], [6.621, 11.971, 2.141], [8.438, 0.848, 0.339], [8.725, 6.083, 8.387], [12.854, 8.702, 10.817], [4.274, 4.92, 2.99], [6.487, 13.194, 7.714], [0.766, 7.682, 4.015], [6.666, 11.87, 12.015], [2.657, 5.584, 6.034], [10.768, 8.187, 3.822], [13.756, 12.462, 8.97], [5.323, 1.486, 11.103], [1.131, 5.461, 9.905], [9.878, 9.316, 13.387], [13.048, 11.252, 13.481], [10.077, 11.603, 10.555], [0.319, 4.038, 12.875]], "Te": [[7.129, 7.011, 0.595], [11.844, 3.492, 7.847], [10.8, 3.777, 1.37], [5.214, 3.179, 7.63], [7.583, 4.543, 13.374], [10.59, 2.069, 4.104], [7.098, 9.544, 9.039], [9.698, 4.227, 5.563], [6.425, 1.269, 4.453], [10.171, 13.754, 6.02], [6.56, 6.708, 5.107], [7.589, 10.302, 5.207], [5.944, 5.443, 11.275], [7.397, 4.371, 3.915]]}}, "run_times": ["a learned potential's quench at 0.5 K/ps in LAMMPS, 4 melts to a run, 4 runs (399 to 401 atoms): 5,591 to 5,796 s each on 4 vCPUs (AMD EPYC).", "a learned potential's quench of 6 small cells in LAMMPS (82 atoms): 195 s on 4 vCPUs (AMD EPYC).", "r²SCAN-D3 relaxation, 6 runs (78 to 83 atoms): 170 to 531 s each on 16 vCPUs (AMD EPYC).", "r²SCAN-D3 single point, 6 runs (78 to 83 atoms): 11 to 20 s each on 16 vCPUs (AMD EPYC).", "HSE06 single point, 6 runs (78 to 83 atoms): 43 to 52 s each on 16 vCPUs (AMD EPYC)."]}